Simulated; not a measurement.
{"series": "Pairs of an interstitial H with a defect on a site of Ga in zinc-blende GaAs, at the charge 0", "what_changes": "the partner", "about": "These values are gathered from the members' own records, and the series may have further members that aren't given here. A pair of members is compared in the methods that have both. The methods disagree on it if two put it in opposite orders, each by more than any stated margin, and it's otherwise too close to tell if one is within that margin. Signs are counted likewise. A percentage is null where the mean size is within the margin. Agreement between methods doesn't show that they're right.", "quantities": [{"quantity": "the relaxation volume, in Å³", "methods_and_checks": ["Plane-wave PAW DFT, from supercells' stresses, with each method on its own lattice. Against measurements, and as a share of their mean size, HSE06 missed the volumes of 12 dopants in Si, Ge, GaAs and diamond by 20% on average, the pressure shifts of 16 levels in Si, Ge, GaAs and InP by 19%, and the traceless dipoles of 6 defects in Si and diamond by 26%, with every clear sign right. Most of those levels' shifts are largely the band's own. No other host was checked, and so no oxide or nitride."], "members": [{"member": "B on a site of Ga", "HSE06": -7.0, "DD-r²SCAN": -6.4, "r²SCAN": -6.5}, {"member": "Be on a site of Ga", "HSE06": -1.3, "DD-r²SCAN": -0.8, "r²SCAN": -1.0}, {"member": "Cu on a site of Ga", "HSE06": 6.2, "DD-r²SCAN": 5.5, "r²SCAN": 5.1}, {"member": "Mg on a site of Ga", "HSE06": 16.5, "DD-r²SCAN": 16.0, "r²SCAN": 16.1}, {"member": "Si on a site of Ga", "HSE06": -1.5, "DD-r²SCAN": -0.7, "r²SCAN": -0.6}, {"member": "Sn on a site of Ga", "HSE06": 12.0, "DD-r²SCAN": 12.6, "r²SCAN": 13.0}, {"member": "Zn on a site of Ga", "HSE06": 10.5, "DD-r²SCAN": 9.7, "r²SCAN": 9.6}, {"member": "a vacancy of Ga", "HSE06": -4.9, "DD-r²SCAN": -5.0, "r²SCAN": -6.1}], "agreement": {"margin": 0.7, "all methods": {"on_each_member's_sign": {"agree": 7, "disagree": 0, "too_close_to_tell": 1}, "on_each_pair's_order": {"agree": 26, "disagree": 0, "too_close_to_tell": 2}}, "DD-r²SCAN against HSE06": {"on_each_member's_sign": {"agree": 7, "disagree": 0, "too_close_to_tell": 1}, "on_each_pair's_order": {"agree": 27, "disagree": 0, "too_close_to_tell": 1}, "mean_difference": 0.05, "mean_absolute_difference_as_percent_of_the_mean_size": 7.7, "mean_absolute_difference_in_changes_between_members_as_percent_of_their_mean_size": 7.4}, "r²SCAN against HSE06": {"on_each_member's_sign": {"agree": 7, "disagree": 0, "too_close_to_tell": 1}, "on_each_pair's_order": {"agree": 26, "disagree": 0, "too_close_to_tell": 2}, "mean_difference": -0.112, "mean_absolute_difference_as_percent_of_the_mean_size": 10.5, "mean_absolute_difference_in_changes_between_members_as_percent_of_their_mean_size": 10.4}}}]}